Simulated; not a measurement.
{"material": "R-3m RbSmO₂(10-14) on Pnma CaSnO₃(100)", "family": "junctions of semiconductors and insulators", "design": {"substrate": "CaSnO3", "film": "RbSmO2", "fit": 1}, "method": "One abrupt interface between two stoichiometric slabs in vacuum, at 0 K, with the film strained to the substrate. Indices are on the axes of each space group's standard setting. Each crystal was relaxed beforehand in r²SCAN+rVV10 in VASP. The learned potential PET-MAD ranked its faces and endings, and with D3 chose the arrangement, and but for magnetic metals and some other magnets set the film's thinning and inner displacements and each slab's far face, which DFT holds as they are. r²SCAN+rVV10 in our DFT code (PAW, 480 eV, dipole correction) relaxed up to 6 Å on each side of the interface, and the same atoms of each slab alone, for up to three pairs of endings. The values are those of the pair with the highest work of separation less the cost of its two cuts, which is the potential's less what the bare slabs gain in DFT. Band edges are those of the unstrained bulk crystals in HSE06, plus any spin–orbit shift from r²SCAN in VASP, lined up by the atoms' potentials in each slab's middle, and followed to the interface along any field there.", "check_against_measurements": {"summary": "The valence offsets were compared with published measurements on 103 pairs, whatever face was measured, and the conduction offsets on 40, many of them derived from measured gaps. They were 0.91 and 0.93 eV off (root mean square). Half of the valence offsets were within 0.38 eV, but 19 missed by over 1 eV, and the worst by 3.9 eV. Sorted afterwards, those with a face that is said to be made neutral by a partly filled plane, or with a warning of a field, did no better than predicting no change, and those with a gap of over 6 eV were about 1.2 eV off. The work and the dipole are unchecked. About a fifth of the library was added after this comparison: most of its magnets, ordered alloys and semimetals, every crystal of over 24 atoms, and those with Pr, Nd or a noble gas.", "properties": {"valence offset": {"bar": "missed, with a mean error in a change of 0.92 eV, against a bar of 0.35 and 1.76 for predicting no change", "least_change_taken_as_resolved": "0.95 eV"}, "conduction offset": {"bar": "missed, with a mean error in a change of 0.70 eV, against a bar of 0.35 and 1.42 for predicting no change", "least_change_taken_as_resolved": "0.95 eV"}}}, "known_limit": "Where our DFT code holds a lanthanide's 4f shell in the core, it uses pslibrary's PAW files with an added f projector. That projector was set by agreement with VASP, so a repeat in VASP isn't wholly independent.", "warnings": ["The 4f electrons of Sm are held in the core, as for a trivalent atom, by pslibrary's PAW files with an added f projector that was set by agreement with VASP.", "Nothing tests how far the two crystals would react in time, or whether this interface could be grown. Other faces, endings or oxygen contents can give very different values."], "caution": "Some of these results are doubtful; see the notes after them.", "substrate": {"formula": "CaSnO3", "space_group": "Pnma", "lattice_lengths_A": [5.683, 7.885, 5.51], "face": "(100)", "cells_in_the_ending": 1, "outer_planes_before_relaxing": "O₂, CaO at 0.9 Å, Sn₂O at 1.2 Å, Ca at 1.4 Å", "on_the_relaxed_bare_face": "each element's outermost atom lies at a depth of 0.0 Å for O, 0.6 Å for Ca and 1.0 Å for Sn", "hse06_gap_eV": 4.21, "r2scan_rvv10_gap_without_spin_orbit_coupling_eV": 3.25, "spin_orbit_coupling_included": true, "bare_ionisation_energy_eV": 8.12, "bare_electron_affinity_eV": 3.91}, "film": {"formula": "RbSmO2", "space_group": "R-3m", "lattice_lengths_A": [3.572, 3.572, 19.51], "face": "(10-14)", "cells_in_the_ending": 1, "outer_planes_before_relaxing": "RbSmO, O at 0.5 Å, RbSmO at 2.8 Å", "on_the_relaxed_bare_face": "each element's outermost atom lies at a depth of 0.0 Å for Rb, 0.2 Å for O and 0.4 Å for Sm", "note": "The lattice lengths are the unstrained crystal's, and the bare levels the strained film's.", "hse06_gap_eV": 4.88, "r2scan_rvv10_gap_without_spin_orbit_coupling_eV": 3.89, "spin_orbit_coupling_included": true, "bare_ionisation_energy_eV": 4.94, "bare_electron_affinity_eV": 0.06}, "fit": "3 cells of RbSmO₂(10-14) on 2 of CaSnO₃(100), with [20-2-1] along [010], in 86.9 Å² and 224 atoms; the film is strained by +2.8% and +2.4% in the plane and −1.3% along its normal", "values": {"valence_offset_eV": 0.78, "conduction_offset_eV": 1.45, "work_of_separation_J_per_m2": 1.1, "shortest_distance_across_A": 2.0, "interface_dipole_eV": -2.4, "alignment": "staggered (type II), with the lower conduction edge in CaSnO₃ and the higher valence edge in RbSmO₂"}, "standard_errors": {}, "definitions": {"valence_offset_eV": "The film's valence edge less the substrate's.", "conduction_offset_eV": "The film's conduction edge less the substrate's.", "work_of_separation_J_per_m2": "The energy to part the interface into two relaxed slabs, with the film still strained.", "shortest_distance_across_A": "The shortest distance between an atom of the substrate and one of the film.", "interface_dipole_eV": "How far joining raises the film's levels against the substrate's, from where a common vacuum level puts them."}, "search": ["the learned potential PET-MAD, with D3's dispersion, relaxed 32 placings, and has a work of separation of 1.24 J/m² for this one", "CaSnO₃ ends, before relaxing and in one cell of its face, in O₂, CaO at 0.9 Å, Sn₂O at 1.2 Å, Ca at 1.4 Å", "RbSmO₂ ends, before relaxing and in one cell of its face, in RbSmO, O at 0.5 Å, RbSmO at 2.8 Å", "the potential has no spin, and was given Y in place of Sm"], "other_endings": [], "bonding": "shortest distance across 2.00 Å (O–Sn, the film's atom first); contacts within 1.17 times their covalent radii and 0.7 Å of both atoms' shortest: O–Sn 1.2 per nm² at 2.00 Å, Sm–O 2.3 per nm² at 2.30–2.41 Å, O–Ca 3.5 per nm² at 2.31–2.64 Å, Rb–O 4.6 per nm² at 2.54–3.08 Å, Rb–Sn 1.2 per nm² at 3.60 Å, Rb–Ca 1.2 per nm² at 3.70 Å", "structure": {"cell_A": [[0.0, 7.885, 0.0], [-11.02, 0.0, 0.0], [0.0, 0.0, 50.4]], "symbols": "O O Ca O Sn Sn O Ca O O O O Ca O Sn Sn O Ca O O O O Ca O Sn Sn O Ca O O O O Ca O Sn Sn O Ca O O O O Ca O Sn Sn O Ca O O O O Ca O Sn Sn O Ca O O O O Ca O Sn Sn O Ca O O O O Ca O Sn Sn O Ca O O O O Ca O Sn Sn O Ca O O O O Ca O Sn Sn O Ca O O O O Ca O Sn Sn O Ca O O O O Ca O Sn Sn O Ca O O O O Ca O Sn Sn O Ca O O O O Ca O Sn Sn O Ca O O O Rb Sm O O Rb Sm O O Rb Sm O O Rb Sm O O Rb Sm O O Rb Sm O O Rb Sm O O Rb Sm O O Rb Sm O O Rb Sm O O Rb Sm O O Rb Sm O O Rb Sm O O Rb Sm O O Rb Sm O O Rb Sm O O Rb Sm O O Rb Sm O O Rb Sm O O Rb Sm O O Rb Sm O", "substrate_atoms": 140, "positions_from_the_learned_potential_A": [[-1.69, 3.8, 6.74], [-1.69, 0.14, 6.74], [-2.52, 5.92, 7.38], [-4.84, 1.97, 7.4], [-5.55, 0.09, 7.79], [-5.55, 3.85, 7.79], [-0.26, 5.91, 7.83], [-2.64, 1.97, 7.76], [-3.78, 4.33, 8.73], [-3.78, 7.5, 8.73], [-0.98, 3.56, 9.54], [-0.98, 0.38, 9.54], [-5.41, 5.91, 10.23], [-3.31, 1.97, 10.25], [-2.75, 0.02, 10.5], [-2.75, 3.92, 10.5], [-2.2, 5.91, 10.67], [-0.04, 1.97, 10.9], [-4.4, 4.37, 11.67], [-4.39, 7.46, 11.67], [-1.67, 3.52, 12.23], [-1.67, 0.43, 12.23], [-2.83, 5.91, 13.06], [-4.94, 1.97, 13.15], [-5.51, 0.0, 13.37], [-5.51, 3.94, 13.37], [-0.57, 5.91, 13.59], [-2.68, 1.97, 13.67], [-3.84, 4.37, 14.51], [-3.84, 7.46, 14.51], [-1.09, 3.52, 15.07], [-1.09, 0.43, 15.07], [-5.43, 5.91, 15.9], [-3.32, 1.97, 15.99], [-2.76, 0.0, 16.21], [-2.76, 3.94, 16.21], [-2.19, 5.91, 16.43], [-0.08, 1.97, 16.52], [-4.42, 4.37, 17.35], [-4.42, 7.46, 17.35], [-1.67, 3.52, 17.91], [-1.67, 0.43, 17.91], [-2.83, 5.91, 18.74], [-4.94, 1.97, 18.83], [-5.51, 0.0, 19.05], [-5.51, 3.94, 19.05], [-0.57, 5.91, 19.27], [-2.68, 1.97, 19.36], [-3.84, 4.37, 20.19], [-3.84, 7.46, 20.19], [-1.1, 3.52, 20.75], [-1.1, 0.4, 20.78], [-5.48, 5.98, 21.55], [-3.3, 1.98, 21.67], [-2.8, 7.88, 21.92], [-2.76, 3.97, 21.89], [-2.17, 5.93, 22.15], [-0.09, 1.99, 22.15], [-4.46, 4.48, 22.9], [-4.5, 7.47, 23.04], [-1.74, 3.54, 23.67], [-1.79, 0.41, 23.7], [-3.0, 5.96, 24.49], [-4.93, 2.01, 24.34], [-5.54, 0.08, 24.85], [-5.46, 3.99, 24.55], [-0.77, 5.86, 25.02], [-2.78, 2.01, 25.19], [-3.91, 4.14, 25.77], [-3.76, 7.76, 25.86], [-7.2, 3.8, 6.74], [-7.2, 0.14, 6.74], [-8.04, 5.92, 7.38], [-10.35, 1.97, 7.4], [-0.04, 0.09, 7.79], [-0.04, 3.85, 7.79], [-5.77, 5.91, 7.83], [-8.15, 1.97, 7.76], [-9.29, 4.33, 8.73], [-9.29, 7.5, 8.73], [-6.49, 3.56, 9.54], [-6.49, 0.38, 9.54], [-10.92, 5.91, 10.23], [-8.82, 1.97, 10.25], [-8.26, 0.02, 10.5], [-8.26, 3.92, 10.5], [-7.71, 5.91, 10.67], [-5.55, 1.97, 10.9], [-9.91, 4.37, 11.67], [-9.9, 7.46, 11.67], [-7.18, 3.52, 12.23], [-7.18, 0.43, 12.23], [-8.34, 5.91, 13.06], [-10.45, 1.97, 13.15], [0.0, 0.0, 13.37], [0.0, 3.94, 13.37], [-6.08, 5.91, 13.59], [-8.19, 1.97, 13.67], [-9.35, 4.37, 14.51], [-9.35, 7.46, 14.51], [-6.6, 3.52, 15.07], [-6.6, 0.43, 15.07], [-10.94, 5.91, 15.9], [-8.83, 1.97, 15.99], [-8.27, 0.0, 16.21], [-8.27, 3.94, 16.21], [-7.7, 5.91, 16.43], [-5.59, 1.97, 16.52], [-9.93, 4.37, 17.35], [-9.93, 7.46, 17.35], [-7.18, 3.52, 17.91], [-7.18, 0.43, 17.91], [-8.34, 5.91, 18.74], [-10.45, 1.97, 18.83], [0.0, 0.0, 19.05], [0.0, 3.94, 19.05], [-6.08, 5.91, 19.27], [-8.19, 1.97, 19.36], [-9.35, 4.37, 20.19], [-9.35, 7.46, 20.19], [-6.6, 3.49, 20.77], [-6.6, 0.38, 20.76], [-10.96, 5.92, 21.49], [-8.84, 1.96, 21.69], [-8.27, 7.88, 21.92], [-8.25, 3.93, 21.91], [-7.72, 5.9, 22.16], [-5.57, 1.9, 22.14], [-10.03, 4.33, 22.84], [-9.99, 7.41, 22.99], [-7.26, 3.53, 23.73], [-7.3, 0.34, 23.7], [-8.35, 6.01, 24.49], [-10.71, 1.97, 24.58], [-0.09, 7.78, 24.6], [-10.97, 4.03, 24.55], [-6.15, 5.9, 25.08], [-8.51, 1.91, 25.44], [-9.35, 4.23, 25.68], [-9.75, 7.67, 26.0], [-5.19, 4.86, 43.43], [-3.35, 2.2, 43.66], [-3.35, 6.19, 43.21], [-5.19, 7.79, 43.13], [-3.35, 6.45, 41.07], [-5.19, 3.89, 40.87], [-5.19, 0.07, 40.89], [-3.36, 1.54, 40.63], [-5.19, 0.11, 38.6], [-3.35, 5.61, 38.37], [-3.35, 1.67, 38.37], [-5.19, 3.23, 38.14], [-7.03, 1.8, 36.02], [-5.19, 7.31, 35.79], [-5.19, 3.36, 35.79], [-3.35, 4.92, 35.56], [-5.19, 3.5, 33.44], [-3.35, 1.12, 33.21], [-3.35, 5.06, 33.21], [-5.19, 6.62, 32.98], [-7.01, 5.2, 30.98], [-5.22, 2.9, 30.72], [-5.19, 6.76, 30.7], [-3.3, 0.3, 30.38], [-5.26, 6.95, 28.52], [-3.12, 4.39, 28.14], [-3.19, 0.02, 28.03], [-6.62, 0.93, 26.32], [-8.87, 4.86, 43.43], [-7.02, 2.2, 43.66], [-7.03, 6.19, 43.21], [-8.87, 7.79, 43.13], [-7.03, 6.45, 41.07], [-8.86, 3.89, 40.87], [-8.87, 0.07, 40.89], [-7.03, 1.54, 40.63], [-8.86, 0.11, 38.6], [-7.03, 5.61, 38.37], [-7.03, 1.67, 38.37], [-8.86, 3.23, 38.14], [-10.7, 1.8, 36.02], [-8.86, 7.31, 35.79], [-8.86, 3.36, 35.79], [-7.03, 4.92, 35.56], [-8.86, 3.5, 33.44], [-7.03, 1.12, 33.21], [-7.03, 5.06, 33.21], [-8.86, 6.62, 32.98], [-10.7, 5.19, 30.99], [-8.83, 2.85, 30.58], [-8.9, 6.69, 30.75], [-7.03, 0.37, 30.52], [-8.86, 6.73, 28.56], [-7.04, 4.76, 27.61], [-7.25, 0.27, 28.27], [-8.94, 1.78, 28.05], [-1.52, 4.86, 43.43], [-10.7, 2.2, 43.66], [-10.7, 6.19, 43.21], [-1.52, 7.79, 43.13], [-10.7, 6.45, 41.07], [-1.51, 3.89, 40.87], [-1.52, 0.07, 40.89], [-10.7, 1.54, 40.63], [-1.52, 0.11, 38.6], [-10.7, 5.61, 38.37], [-10.7, 1.67, 38.37], [-1.52, 3.23, 38.14], [-3.35, 1.8, 36.02], [-1.52, 7.31, 35.79], [-1.52, 3.36, 35.79], [-10.7, 4.92, 35.56], [-1.52, 3.5, 33.44], [-10.7, 1.12, 33.21], [-10.7, 5.06, 33.21], [-1.52, 6.62, 32.98], [-3.37, 5.18, 30.97], [-1.44, 2.66, 30.54], [-1.49, 6.69, 30.71], [-10.74, 0.27, 30.42], [-1.48, 6.66, 28.46], [-10.62, 4.57, 27.97], [-10.64, 0.36, 28.08], [-1.69, 1.61, 27.56]], "relaxed_positions_A": [[-1.69, 3.8, 6.74], [-1.69, 0.14, 6.74], [-2.52, 5.92, 7.38], [-4.84, 1.97, 7.4], [-5.55, 0.09, 7.79], [-5.55, 3.85, 7.79], [-0.26, 5.91, 7.83], [-2.64, 1.97, 7.76], [-3.78, 4.33, 8.73], [-3.78, 7.5, 8.73], [-0.98, 3.56, 9.54], [-0.98, 0.38, 9.54], [-5.41, 5.91, 10.23], [-3.31, 1.97, 10.25], [-2.75, 0.02, 10.5], [-2.75, 3.92, 10.5], [-2.2, 5.91, 10.67], [-0.04, 1.97, 10.9], [-4.4, 4.37, 11.67], [-4.39, 7.46, 11.67], [-1.67, 3.52, 12.23], [-1.67, 0.43, 12.23], [-2.83, 5.91, 13.06], [-4.94, 1.97, 13.15], [-5.51, 0.0, 13.37], [-5.51, 3.94, 13.37], [-0.57, 5.91, 13.59], [-2.68, 1.97, 13.67], [-3.84, 4.37, 14.51], [-3.84, 7.46, 14.51], [-1.09, 3.52, 15.07], [-1.09, 0.43, 15.07], [-5.43, 5.91, 15.9], [-3.32, 1.97, 15.99], [-2.76, 0.0, 16.21], [-2.76, 3.94, 16.21], [-2.19, 5.91, 16.43], [-0.08, 1.97, 16.52], [-4.42, 4.37, 17.35], [-4.42, 7.46, 17.35], [-1.67, 3.52, 17.91], [-1.67, 0.43, 17.91], [-2.83, 5.91, 18.74], [-4.94, 1.97, 18.83], [-5.51, 0.0, 19.05], [-5.51, 3.94, 19.05], [-0.57, 5.91, 19.27], [-2.68, 1.97, 19.36], [-3.84, 4.37, 20.19], [-3.84, 7.46, 20.19], [-1.11, 3.52, 20.74], [-1.1, 0.41, 20.77], [-5.48, 5.98, 21.55], [-3.3, 1.98, 21.66], [-2.79, 7.88, 21.92], [-2.76, 3.97, 21.9], [-2.16, 5.93, 22.14], [-0.1, 1.99, 22.17], [-4.45, 4.48, 22.91], [-4.5, 7.48, 23.02], [-1.72, 3.54, 23.66], [-1.75, 0.43, 23.67], [-3.0, 5.96, 24.49], [-4.9, 2.03, 24.31], [-5.53, 0.09, 24.83], [-5.45, 3.99, 24.56], [-0.75, 5.87, 25.0], [-2.76, 2.01, 25.19], [-3.89, 4.14, 25.77], [-3.75, 7.75, 25.81], [-7.2, 3.8, 6.74], [-7.2, 0.14, 6.74], [-8.04, 5.92, 7.38], [-10.35, 1.97, 7.4], [-0.04, 0.09, 7.79], [-0.04, 3.85, 7.79], [-5.77, 5.91, 7.83], [-8.15, 1.97, 7.76], [-9.29, 4.33, 8.73], [-9.29, 7.5, 8.73], [-6.49, 3.56, 9.54], [-6.49, 0.38, 9.54], [-10.92, 5.91, 10.23], [-8.82, 1.97, 10.25], [-8.26, 0.02, 10.5], [-8.26, 3.92, 10.5], [-7.71, 5.91, 10.67], [-5.55, 1.97, 10.9], [-9.91, 4.37, 11.67], [-9.9, 7.46, 11.67], [-7.18, 3.52, 12.23], [-7.18, 0.43, 12.23], [-8.34, 5.91, 13.06], [-10.45, 1.97, 13.15], [0.0, 0.0, 13.37], [0.0, 3.94, 13.37], [-6.08, 5.91, 13.59], [-8.19, 1.97, 13.67], [-9.35, 4.37, 14.51], [-9.35, 7.46, 14.51], [-6.6, 3.52, 15.07], [-6.6, 0.43, 15.07], [-10.94, 5.91, 15.9], [-8.83, 1.97, 15.99], [-8.27, 0.0, 16.21], [-8.27, 3.94, 16.21], [-7.7, 5.91, 16.43], [-5.59, 1.97, 16.52], [-9.93, 4.37, 17.35], [-9.93, 7.46, 17.35], [-7.18, 3.52, 17.91], [-7.18, 0.43, 17.91], [-8.34, 5.91, 18.74], [-10.45, 1.97, 18.83], [0.0, 0.0, 19.05], [0.0, 3.94, 19.05], [-6.08, 5.91, 19.27], [-8.19, 1.97, 19.36], [-9.35, 4.37, 20.19], [-9.35, 7.46, 20.19], [-6.61, 3.49, 20.76], [-6.61, 0.38, 20.75], [-10.95, 5.92, 21.5], [-8.84, 1.96, 21.68], [-8.27, 7.88, 21.92], [-8.25, 3.93, 21.92], [-7.72, 5.89, 22.16], [-5.57, 1.9, 22.15], [-10.03, 4.31, 22.84], [-9.99, 7.41, 22.98], [-7.23, 3.51, 23.71], [-7.29, 0.35, 23.68], [-8.33, 6.03, 24.52], [-10.7, 1.98, 24.58], [-0.07, 7.79, 24.6], [-10.96, 4.04, 24.56], [-6.14, 5.9, 25.07], [-8.49, 1.93, 25.44], [-9.34, 4.24, 25.68], [-9.68, 7.68, 25.96], [-5.21, 4.72, 43.6], [-3.36, 2.07, 43.83], [-3.37, 6.06, 43.38], [-5.21, 7.65, 43.3], [-3.37, 6.31, 41.25], [-5.2, 3.76, 41.04], [-5.21, -0.06, 41.06], [-3.37, 1.41, 40.8], [-5.2, -0.03, 38.77], [-3.37, 5.48, 38.54], [-3.37, 1.53, 38.54], [-5.2, 3.1, 38.31], [-7.04, 1.67, 36.19], [-5.21, 7.17, 35.96], [-5.2, 3.23, 35.96], [-3.37, 4.79, 35.73], [-5.2, 3.37, 33.62], [-3.37, 0.98, 33.39], [-3.37, 4.93, 33.39], [-5.2, 6.49, 33.16], [-7.03, 5.09, 31.02], [-5.24, 2.78, 30.81], [-5.2, 6.66, 30.79], [-3.33, 0.29, 30.45], [-5.28, 6.82, 28.54], [-3.14, 4.34, 28.19], [-3.22, 0.01, 28.04], [-6.56, 0.99, 26.3], [-8.88, 4.72, 43.6], [-7.04, 2.07, 43.83], [-7.04, 6.06, 43.38], [-8.88, 7.65, 43.3], [-7.04, 6.31, 41.25], [-8.88, 3.76, 41.04], [-8.88, -0.06, 41.06], [-7.04, 1.41, 40.8], [-8.88, -0.03, 38.77], [-7.04, 5.48, 38.54], [-7.04, 1.53, 38.54], [-8.88, 3.1, 38.31], [-10.71, 1.67, 36.19], [-8.88, 7.17, 35.96], [-8.88, 3.23, 35.96], [-7.04, 4.79, 35.73], [-8.88, 3.37, 33.62], [-7.04, 0.98, 33.39], [-7.04, 4.93, 33.39], [-8.88, 6.49, 33.16], [-10.72, 5.08, 31.04], [-8.88, 2.73, 30.7], [-8.91, 6.6, 30.84], [-7.04, 0.34, 30.61], [-8.88, 6.68, 28.55], [-7.07, 4.64, 27.7], [-7.24, 0.24, 28.29], [-8.92, 1.84, 28.05], [-1.54, 4.72, 43.6], [-10.71, 2.07, 43.83], [-10.71, 6.06, 43.38], [-1.53, 7.65, 43.3], [-10.71, 6.31, 41.25], [-1.53, 3.76, 41.04], [-1.53, -0.06, 41.06], [-10.72, 1.41, 40.8], [-1.53, -0.03, 38.77], [-10.72, 5.48, 38.54], [-10.71, 1.53, 38.54], [-1.53, 3.1, 38.31], [-3.37, 1.67, 36.19], [-1.53, 7.17, 35.96], [-1.53, 3.23, 35.96], [-10.72, 4.79, 35.73], [-1.53, 3.37, 33.62], [-10.72, 0.98, 33.39], [-10.71, 4.93, 33.39], [-1.53, 6.49, 33.16], [-3.38, 5.07, 31.02], [-1.48, 2.65, 30.69], [-1.51, 6.62, 30.81], [-10.74, 0.27, 30.49], [-1.5, 6.61, 28.47], [-10.62, 4.52, 28.01], [-10.66, 0.38, 28.09], [-1.69, 1.63, 27.48]], "largest_force_eV_per_A": 0.065}, "notes_on_the_results": {"warnings": ["The joined cell has rearranged, moving an atom of O in RbSmO₂ by 2.4 Å, and another search could end elsewhere.", "The crystals have begun to react or mix, and the values include that. These atoms have lost at least half of their shortest bonds to their own crystal, and are bonded to the other: 1 O of RbSmO₂ (from Sm to Sn)."]}, "run_times": ["structure search with the learned potential PET-MAD and D3 (224 atoms): 550 s on 16 vCPUs (AMD EPYC).", "r²SCAN+rVV10 potentials and edges of a bulk crystal in our DFT code, 2 runs (4 to 20 atoms): 6 s each on 16 vCPUs (AMD EPYC, Intel Xeon).", "HSE06 band edges of a bulk crystal in our DFT code (20 atoms): 8 s on 60 vCPUs (AMD EPYC).", "HSE06 band edges of a bulk crystal in our DFT code (4 atoms): 40 s on 16 vCPUs (AMD EPYC).", "r²SCAN+rVV10 relaxation of a slab in our DFT code, 3 runs (84 to 224 atoms): 143 to 1,186 s each on 16 vCPUs (Intel Xeon).", "r²SCAN+rVV10 single point of a slab in our DFT code, 3 runs (84 to 224 atoms): 67 to 389 s each on 16 vCPUs (Intel Xeon)."]}